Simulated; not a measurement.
{"formula": "Ca2LuTaO6", "space_group": "P2_1/c", "property": "orbital make-up of the electronic states", "method": {"name": "r²SCAN, with Löwdin's projections of the states", "program": "our DFT code", "known_error": "In our tests on 61 crystals, our DFT code and VASP agreed within 0.05 eV on a centre and 1 point on a share nine times in ten, but another choice of orbitals often changes a share by 10 to 60% of itself, and typically moves a centre by 0.1 eV, or by 0.3 for an early metal's d and 0.7 for a metal's p."}, "notes": ["Our DFT code projects the states on free atoms' orbitals, made orthogonal by Löwdin's method, and our own script averages over energy, so counts and shares are approximate.", "A shell's centre is the mean energy of the middle 80% of its filled states, over all its element's atoms, and its marks are the means around their 10% and 90% points. Its count includes its share of the bonds, so a formally empty shell has one too.", "What a shell has below the lowest energy that is counted, as in the 2s bands of N, O and F, is left out, so its count can be short.", "Energies are from the valence-band top, and states are counted down to −12 eV. A shell may have gaps between its marks, so its centre is a mean and needn't be a level. Weight in a distant band can pull a mark far out, and the centre too.", "The shares of the highest filled and the lowest empty state are means over any states that are degenerate with them. Those within 0.3 eV can differ, since a flatter band nearby can outweigh that state.", "The rest of the states lies in shells that aren't named, such as most elements' outer s, or in no orbital, as between the atoms. Most metals' empty p shells aren't projected on, so their neighbours' counts and shares take in part of that weight.", "The empty d shell of Ca is projected on for the shares, and not for the counts.", "The d shells of Ca and Lu are wide enough to take in part of the neighbours' states, so their weight in the filled states can be too high.", "r²SCAN puts Lu's filled 4f levels too high, so their centre is too shallow, and their share of the highest filled states can be too high.", "These states are calculated without spin–orbit coupling, which would split Lu 4f and Ta 5d.", "The remaining notes are on the crystal's structure and ground state.", "In a wide-gap oxide of Ti, V, Nb, Ta, Mo or W, the gap in r²SCAN is typically 0 to 15% below the measured edge of absorption, by our tests.", "With spin–orbit coupling a gap in r²SCAN is usually too narrow, so it needn't be nearer the real one than the gap without."], "values": {"filled_shells": {"Lu 5d": {"electrons_per_atom": 1.3, "centre_eV": -2.56, "lower_mark_eV": -3.9, "upper_mark_eV": -1.0}, "Lu 4f": {"electrons_per_atom": 14.0, "centre_eV": -1.26, "lower_mark_eV": -1.7, "upper_mark_eV": -0.6}, "Ta 5d": {"electrons_per_atom": 2.4, "centre_eV": -3.45, "lower_mark_eV": -4.0, "upper_mark_eV": -2.2}, "O 2p": {"electrons_per_atom": 5.1, "centre_eV": -1.89, "lower_mark_eV": -3.8, "upper_mark_eV": -0.4}}, "shares_within_0.3_eV_of_the_valence_band_top_percent": {"O 2p": 75, "Lu 4f": 21, "Ca 3d": 1, "Lu 5d": 1, "the rest": 2}, "shares_within_0.3_eV_of_the_conduction_band_bottom_percent": {"Ta 5d": 63, "Lu 5d": 18, "O 2p": 10, "Ca 3d": 6, "the rest": 2}, "shares_of_the_highest_filled_state_percent": {"O 2p": 78, "Lu 4f": 19, "Ca 3d": 1, "the rest": 2}, "shares_of_the_lowest_empty_state_percent": {"Ta 5d": 62, "Lu 5d": 23, "O 2p": 8, "Ca 3d": 5, "the rest": 2}}, "structure": {"cell": {"a": 5.555, "b": 5.764, "c": 9.725, "beta": 124.79}, "sites": [["Ca", "4e", 0.262, 0.0532, 0.7477], ["Lu", "2a", 0, 0, 0], ["Ta", "2d", 0.5, 0, 0.5], ["O", "4e", 0.1554, 0.0429, 0.2636], ["O", "4e", 0.2636, 0.6877, 0.0534], ["O", "4e", 0.3783, 0.2134, 0.0614]], "relaxed_in": "r²SCAN", "starting_structure": "a guess, made by putting other elements into a known structure and scaling its cell"}, "ground_state": {"method": "r²SCAN", "program": "our DFT code", "energy_above_hull_meV_per_atom": 0, "magnetic_order": "none"}, "run_times": {"this_property": ["Our DFT code, r²SCAN single point with density of states, 2 runs (20 atoms, 100 k-points, 700-point k-mesh for the density of states): 28 to 64 s each on 16 vCPUs.", "Of these, the runs added for the analysis of the shells (methods run: r²SCAN) used 17 vCPU-minutes.", "Of these, the runs added for the analysis of the band edges (methods run: r²SCAN) used 7.5 vCPU-minutes.", "A calculation may also rest on runs that weren't added for it."]}}